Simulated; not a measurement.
{"formula": "LaAuSi2", "space_group": "Cmcm", "property": "plasma frequency and Fermi velocity", "method": {"name": "r²SCAN", "program": "The DFT code and BoltzTraP2 26.3.1", "known_error": "In our tests on 28 metals, its plasma frequencies missed the measured ones by 13% in the median and were mostly too high, most of all in the magnets Fe and FeSn, at 1.7 and 2.6 times the measured."}, "notes": ["BoltzTraP2 interpolated the bands from 1454 irreducible k-points. The sums over the Fermi surface are at 300 K, without spin–orbit coupling. The plasma frequency is Drude's, unscreened. All electrons are taken to have one mean free path λ, which isn't calculated. Correlations that make electrons heavier are left out."], "structure": {"cell": {"a": 4.4, "b": 17.185, "c": 4.32}, "sites": [["La", "4c", 0, 0.0998, 0.25], ["Au", "4c", 0, 0.7547, 0.25], ["Si", "4c", 0, 0.3295, 0.25], ["Si", "4c", 0, 0.4667, 0.25]], "relaxed_in": "r²SCAN", "starting_structure": "a guess, made by putting other elements into another crystal's structure, and relaxing or resizing it with learned potentials"}, "values": {"plasma_frequency_eV": 4.16, "rms_fermi_velocity_1e5_m_per_s": 6.68, "resistivity_times_mean_free_path_1e-16_ohm_m2": 19.7, "lowest_plasma_frequency_eV": 3.83, "highest_plasma_frequency_eV": 4.47, "resistivity_times_mean_free_path_along_best_axis_1e-16_ohm_m2": 18.1, "resistivity_times_mean_free_path_along_worst_axis_1e-16_ohm_m2": 21.7}, "ground_state": {"method": "r²SCAN", "program": "dft", "energy_above_hull_meV_per_atom": 45, "magnetic_order": "none"}, "notes_on_the_results": {"notes": ["The plasma frequency is 4.47 eV along c, 4.17 along b and 3.83 along a, with a root mean square of 4.16. On their own k-mesh, these sums have 0.30 states per eV and atom at the Fermi level.", "The resistivity times λ is 18.1 × 10⁻¹⁶ Ω m² along c, 19.7 along b and 21.7 along a, with a harmonic mean of 19.7."]}, "run_times": {"this_property": ["r²SCAN single point with band energies (8 atoms, 270 k-points, bands at 88 k-points): 17 s on 4 vCPUs (AMD EPYC).", "r²SCAN single point with band energies, 6 runs (8 atoms, 270 k-points): from 8 s (bands at 216 k-points) to 20 s (bands at 1,454 k-points) on 16 vCPUs (AMD EPYC), summing to 76 s.", "BoltzTraP2, band interpolation and Boltzmann transport, 4 runs (8 atoms, 4 bands): from 5 s (88 irreducible k-points) to 15 s (1,454 irreducible k-points) on 4 vCPUs (AMD EPYC), summing to 32 s.", "Together these used 24 vCPU-minutes."]}}